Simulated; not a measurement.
{"formula": "MnThTe3", "space_group": "Cmcm", "property": "a calculation that gave no result", "of": {"calculation": "magnetocrystalline anisotropy", "settings": {"functional": "r2SCAN", "self-consistent": false}}, "method": {"name": "magnetocrystalline anisotropy, for the crystal as relaxed in r²SCAN+rVV10", "program": "dft"}, "notes": ["The remaining notes are on the crystal's structure and ground state.", "Without a U, the gap in r²SCAN+rVV10 of a compound with moments on an open d shell can be several times too narrow.", "With spin–orbit coupling a gap in r²SCAN+rVV10 is usually too narrow, so it needn't be nearer the real one than the gap without.", "r²SCAN+rVV10 can choose the wrong magnetic order, or give one to a crystal that really has none."], "caution": "The crystal's structure or ground state is in some doubt; see the notes after the results.", "structure": {"cell": {"a": 4.295, "b": 13.674, "c": 10.011}, "sites": [["Mn", "4a", 0, 0, 0], ["Th", "4c", 0, 0.2484, 0.25], ["Te", "4c", 0, 0.9187, 0.25], ["Te", "8f", 0, 0.3565, 0.5557]], "relaxed_in": "r²SCAN+rVV10", "starting_structure": "a guess, made by putting other elements into another crystal's structure, and relaxing or resizing it with learned potentials"}, "ground_state": {"method": "r²SCAN+rVV10", "program": "dft", "energy_above_hull_meV_per_atom": 0, "magnetic_order": "antiferromagnetic"}, "notes_on_the_results": {"notes": ["The anisotropy is not settled, since spin–orbit coupling cants the spins or mixes the levels too strongly for second variation to hold. Second variation gives K = 0.60 MJ/m³, which isn't given as a value. Spin–orbit coupling is added to the collinear state by second variation. In r²SCAN the spin moments within atomic spheres are Mn ±4.35 μB. Without spin–orbit coupling, and on a rough k-mesh, the gap is about 0.4 eV. The finest k-mesh has 288 points, with 310 empty bands and a smearing of 0.05 eV.", "The remaining notes are on the crystal's structure and ground state.", "The ground state's band edges weren't searched for again with spin–orbit coupling, so its gap with that may be too wide."]}, "run_times": {"this_calculation": ["r²SCAN single point with force-theorem magnetic anisotropy, 2 runs (20 atoms, 36 k-points, spin-polarised): 55 s and 14 min (288-point k-mesh for the non-self-consistent bands) on 16 vCPUs.", "pymatgen, Ewald sums of magnetic dipoles: 1 s on 4 vCPUs (AMD EPYC).", "Together these used 4.1 vCPU-hours."]}}